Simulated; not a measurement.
{"series": "Thermal ALD on CsCl-type RuSi(110) with SiH2I2", "what_changes": "the metal's precursor", "about": "These values are gathered from the members' own records, and the series may have further members that aren't given here. A pair of members is compared in the methods that have both. The methods disagree on it if two put it in opposite orders, each by more than any stated margin, and it's otherwise too close to tell if one is within that margin. Signs are counted likewise. A percentage is null where the mean size is within the margin. Agreement between methods doesn't show that they're right.", "quantities": [{"quantity": "the lowest temperature at which the film grows, limited or not, in K"}, {"quantity": "the lowest temperature at which the precursor by itself goes on depositing its metal, or a carbide, nitride, oxide or phosphide of it, in K", "methods_and_checks": ["Our own mean-field simulations of thermal ALD on one face of the film, every 25 °C from 50 to 650 °C, with rate constants from plane-wave DFT: rev-vdW-DF2's structures and vibrations, and each functional's single points. Doses are 10 Pa of the precursor for 2 s and 100 Pa of each co-reactant for 10 s. optB88-vdW is close kin to rev-vdW-DF2, and RPBE has no dispersion, which can give a molecule a false barrier to landing. The model has only the film's own surface and buries free carbon only where a quantity says so, so it can miss the decomposition that ends a real window. It assumes that by-products never return, so that an uphill cycle can run, that a dose of Si or B limits itself, and that just one layer of a compound film can react in a cycle, and mixes freely. It also assumes that H and a co-reactant's own species don't crowd the precursor's, though in DFT's layers they do. Many windows rest on that, so a note gives rev-vdW-DF2's value with shared crowding where it differs. Each cycle has its own list of steps, whose choice can change a carbon-bearing precursor's growth hundreds of times, and decide whether there is any. A full layer can jam, since a step's products need their whole size in it, which can give a false lack of growth. Growth can be very sensitive to those sizes: making one residue 7% smaller cut one cycle's a hundredfold, and giving fragments that differ only in H their own sizes, in place of one, moved some onsets by over 200 K, in several functionals alike. Growth counts as the film's where it's near its composition, the precursor doesn't go on depositing with its residues, and no one foreign solid stays favoured, with over one atom a nm² of its foreign elements on the face, through all the doses (in unlimited growth, the precursor's) of the last cycle, or of most of the last ones where they swing. One usually is after some dose, so a real film may be impure. Growth doesn't count as self-limited where a longer dose of the precursor, or of a co-reactant with Al or Zn, was found to raise the deposit steeply, to several layers. All four functionals put every checked deposition from a halide, a carbonyl or RuO4 too far uphill, by about half of its enthalpy's mean size, so a lack of growth, or etching, may be false even where they agree. This model missed our pass mark against published processes (70% of each outcome right, and temperatures within 50 K, better than guessing their median and 75% in order). So did an earlier version, whose cases guided its changes. It ran at its own doses, on flat faces, and is fitted to no case, but wasn't built blind to any. Growth counted, self-limited or not, at any temperature that the paper tried, unless one foreign solid stayed favoured. The figures are rev-vdW-DF2's. Its new cases are too few for a pass. Of 6 processes that grew the metal, it grew it in 3, but all of those are just old cases with one more dose. In 6 that grew an oxide or a nitride, it grew no metal, but nothing else either. For 7 precursors, its temperatures of decomposition were a mean 219 K from the published ones (42% of the absolute temperature; +162 K with its sign), or 120 K (23%; +40 K) if their carbon can become graphite, against 85 K for guessing their median. Many of the published ones are only upper bounds, and one is disputed. On the old cases, which are no test of the changes, it grew the metal in 19 of the 24 that did (RPBE in 4, and rev-vdW-DF2 in 2 if every adsorbate crowds every other), and wrongly in 3 of the 11 that didn't. It was off by 78 K (16%; +58 K) in 18 lowest reported temperatures of growth, against 47 K for guessing, and by 267 K (50%; +255 K) in 8 of decomposition, or 126 K (24%; +37 K) with graphite, against 86 K. Temperatures outside 50 to 650 °C count as those ends, and without graphite 9 of the 15 precursors didn't decompose below 650 °C. Most of the processes that grew the metal burn the ligands of Ru, Rh or Ir, and none confirms the model's growth from a chloride, or of a silicide or an aluminide. The model also missed our pass mark on published processes for Co, Cu, Ni, Pt, W and four nitrides, with no silicide or aluminide among them. They were listed beforehand, but the model was then changed after runs on closely related cycles, and a few weren't calculated. In rev-vdW-DF2 it grew the metal in 13 of 15 that did (7 if every adsorbate crowds every other, and 4 in RPBE), though two of those were only a Cu precursor's own decomposition. The count stayed at 13 until more of nitrogen's steps were added, which made it 14, but that came after these results had been seen, so the gain is no test. It grew the metal in just 2 of 12 more that had been set aside as poorer tests. It grew a conducting nitride in 2 of 10 that did, and only from 450 °C. Of 28 that gave an oxide, another nitride or nothing, it wrongly grew the conductor in 11 (4 with that crowding), and nothing in 14. With O₂ or O₃ as the only co-reactant, all 12 processes of Co, Cu, Ni and W really gave oxides, but it gave the metal in 7. It was off by a mean 122 K (23% of the absolute temperature; +89 K with its sign) in 11 lowest reported temperatures of growth, most of all on the nitrides, against 79 K for guessing their median. In 11 temperatures of decomposition, many only bounds and none on Cu or Ni, it was off by 264 K (51%; +264 K), or 135 K (26%; +84 K) with graphite, against 66 K. Those figures count as 650 °C the 2 that didn't grow below that, and the 7 that didn't decompose (1 with graphite)."], "members": [{"member": "Ru(C6H6)(chd)", "note": "No temperature can be given in rev-vdW-DF2, optB88-vdW and RPBE. Any metal from the precursor by itself grows at this compound face's rates, though it would soon cover the face, so such growth may be false. The precursor's carbon has no sink in the model's main runs, so any that stays shuts the face, and limits the growth by assumption. A lack of deposition by the precursor alone, or a window's upper end, is therefore no sign that it's stable. In the other limit, if its carbon can also become graphite with no barrier, which may be too easy, the precursor alone first goes on depositing at 425 °C in rev-vdW-DF2. Only bare C atoms and chains become graphite, so any other fragments can jam the face, and delay that by over 100 K."}, {"member": "Ru(CO)5", "note": "Any metal from the precursor by itself grows at this compound face's rates, though it would soon cover the face, so such growth may be false. The precursor's carbon has no sink in the model's main runs, so any that stays shuts the face, and limits the growth by assumption. A lack of deposition by the precursor alone, or a window's upper end, is therefore no sign that it's stable. In the other limit, if its carbon can also become graphite with no barrier, which may be too easy, the precursor alone first goes on depositing at 100 °C in rev-vdW-DF2. Only bare C atoms and chains become graphite, so any other fragments can jam the face, and delay that by over 100 K.", "rev-vdW-DF2": 373.0, "r²SCAN+rVV10": 398.0, "optB88-vdW": 373.0, "RPBE": 348.0}, {"member": "Ru(EtCp)2", "note": "No temperature can be given in rev-vdW-DF2, r²SCAN+rVV10 and RPBE. Any metal from the precursor by itself grows at this compound face's rates, though it would soon cover the face, so such growth may be false. The precursor's carbon has no sink in the model's main runs, so any that stays shuts the face, and limits the growth by assumption. A lack of deposition by the precursor alone, or a window's upper end, is therefore no sign that it's stable. In the other limit, if its carbon can also become graphite with no barrier, which may be too easy, the precursor alone first goes on depositing at 400 °C in rev-vdW-DF2. Only bare C atoms and chains become graphite, so any other fragments can jam the face, and delay that by over 100 K.", "optB88-vdW": 898.0}, {"member": "Ru(Me-amd)2(CO)2", "note": "No temperature can be given in RPBE. Any metal from the precursor by itself grows at this compound face's rates, though it would soon cover the face, so such growth may be false. The precursor's carbon has no sink in the model's main runs, so any that stays shuts the face, and limits the growth by assumption. A lack of deposition by the precursor alone, or a window's upper end, is therefore no sign that it's stable. In the other limit, if its carbon can also become graphite with no barrier, which may be too easy, the precursor alone first goes on depositing at 425 °C in rev-vdW-DF2. Only bare C atoms and chains become graphite, so any other fragments can jam the face, and delay that by over 100 K. Near or below the simulated amounts of N*, DFT's layers rebuild the face or react, so their saturation is unsure, and a real face may go on reacting.", "rev-vdW-DF2": 673.0, "r²SCAN+rVV10": 723.0}, {"member": "Ru(acac)2(CO)2", "note": "No temperature can be given in rev-vdW-DF2, r²SCAN+rVV10, optB88-vdW and RPBE. The precursor's carbon has no sink in the model's main runs, so any that stays shuts the face, and limits the growth by assumption. A lack of deposition by the precursor alone, or a window's upper end, is therefore no sign that it's stable. In the other limit, if its carbon can also become graphite with no barrier, which may be too easy, the precursor alone still stops up to 650 °C in rev-vdW-DF2. Other residues, or fragments that don't reach bare C, can still shut the face, so that is no sign of stability either. Near or below the simulated amounts of O*, DFT's layers rebuild the face or react, so their saturation is unsure, and a real face may go on reacting."}, {"member": "Ru(acac)3", "note": "No temperature can be given in rev-vdW-DF2, r²SCAN+rVV10, optB88-vdW and RPBE. The precursor's carbon has no sink in the model's main runs, so any that stays shuts the face, and limits the growth by assumption. A lack of deposition by the precursor alone, or a window's upper end, is therefore no sign that it's stable. In the other limit, if its carbon can also become graphite with no barrier, which may be too easy, the precursor alone still stops up to 650 °C in rev-vdW-DF2. Other residues, or fragments that don't reach bare C, can still shut the face, so that is no sign of stability either. Near or below the simulated amounts of O*, DFT's layers rebuild the face or react, so their saturation is unsure, and a real face may go on reacting."}, {"member": "Ru(chd)(CO)3", "note": "No temperature can be given in RPBE. Any metal from the precursor by itself grows at this compound face's rates, though it would soon cover the face, so such growth may be false. The precursor's carbon has no sink in the model's main runs, so any that stays shuts the face, and limits the growth by assumption. A lack of deposition by the precursor alone, or a window's upper end, is therefore no sign that it's stable. In the other limit, if its carbon can also become graphite with no barrier, which may be too easy, the precursor alone first goes on depositing at 400 °C in rev-vdW-DF2. Only bare C atoms and chains become graphite, so any other fragments can jam the face, and delay that by over 100 K.", "rev-vdW-DF2": 673.0, "optB88-vdW": 623.0}, {"member": "Ru(dmbd)(CO)3", "note": "No temperature can be given in optB88-vdW and RPBE. With shared crowding, 648 K. Any metal from the precursor by itself grows at this compound face's rates, though it would soon cover the face, so such growth may be false. The precursor's carbon has no sink in the model's main runs, so any that stays shuts the face, and limits the growth by assumption. A lack of deposition by the precursor alone, or a window's upper end, is therefore no sign that it's stable. In the other limit, if its carbon can also become graphite with no barrier, which may be too easy, the precursor alone first goes on depositing at 375 °C in rev-vdW-DF2. Only bare C atoms and chains become graphite, so any other fragments can jam the face, and delay that by over 100 K.", "rev-vdW-DF2": 723.0}, {"member": "Ru(tmm)(CO)3", "note": "No temperature can be given in rev-vdW-DF2, r²SCAN+rVV10, optB88-vdW and RPBE. The precursor's carbon has no sink in the model's main runs, so any that stays shuts the face, and limits the growth by assumption. A lack of deposition by the precursor alone, or a window's upper end, is therefore no sign that it's stable. Only bare C atoms and chains become graphite, so any other fragments can jam the face, and delay that by over 100 K."}, {"member": "Ru3(CO)12", "note": "Any metal from the precursor by itself grows at this compound face's rates, though it would soon cover the face, so such growth may be false. The precursor's carbon has no sink in the model's main runs, so any that stays shuts the face, and limits the growth by assumption. A lack of deposition by the precursor alone, or a window's upper end, is therefore no sign that it's stable. In the other limit, if its carbon can also become graphite with no barrier, which may be too easy, the precursor alone first goes on depositing at 100 °C in rev-vdW-DF2. Only bare C atoms and chains become graphite, so any other fragments can jam the face, and delay that by over 100 K.", "rev-vdW-DF2": 373.0, "r²SCAN+rVV10": 398.0, "optB88-vdW": 373.0, "RPBE": 348.0}, {"member": "RuCl4", "note": "Any metal from the precursor by itself grows at this compound face's rates, though it would soon cover the face, so such growth may be false. RuCl3 (which is assumed to be as volatile as RuI3) leaves as fast as its vapour pressure in the model allows at 400 to 600 °C in rev-vdW-DF2; 375 to 600 °C in r²SCAN+rVV10; 425 to 625 °C in optB88-vdW. That rate is an upper bound, and the pressure can be several powers of ten off, so any etching, onset or end of growth there is unsure. Each functional takes free RuCl4 at its own lowest spin, with 0 unpaired electrons in rev-vdW-DF2, but 4 in r²SCAN+rVV10. On the face they all began from rev-vdW-DF2's spin, so one that favours another may bind it too weakly, by up to several tenths of an eV.", "rev-vdW-DF2": 548.0, "r²SCAN+rVV10": 573.0, "optB88-vdW": 548.0, "RPBE": 673.0}, {"member": "RuCp2", "note": "No temperature can be given in rev-vdW-DF2, optB88-vdW and RPBE. With shared crowding, 723 K. Any metal from the precursor by itself grows at this compound face's rates, though it would soon cover the face, so such growth may be false. The precursor's carbon has no sink in the model's main runs, so any that stays shuts the face, and limits the growth by assumption. A lack of deposition by the precursor alone, or a window's upper end, is therefore no sign that it's stable. In the other limit, if its carbon can also become graphite with no barrier, which may be too easy, the precursor alone first goes on depositing at 350 °C in rev-vdW-DF2. Only bare C atoms and chains become graphite, so any other fragments can jam the face, and delay that by over 100 K.", "r²SCAN+rVV10": 748.0}, {"member": "RuF5", "note": "None up to 923 K in rev-vdW-DF2, r²SCAN+rVV10, optB88-vdW and RPBE. Near or below the simulated amounts of F*, DFT's layers rebuild the face or react, so their saturation is unsure, and a real face may go on reacting."}, {"member": "RuH2(PF3)4", "note": "None up to 923 K in RPBE. Any metal from the precursor by itself grows at this compound face's rates, though it would soon cover the face, so such growth may be false."}, {"member": "[RuCl2(CO)3]2", "note": "Any metal from the precursor by itself grows at this compound face's rates, though it would soon cover the face, so such growth may be false. The precursor's carbon has no sink in the model's main runs, so any that stays shuts the face, and limits the growth by assumption. A lack of deposition by the precursor alone, or a window's upper end, is therefore no sign that it's stable. In the other limit, if its carbon can also become graphite with no barrier, which may be too easy, the precursor alone first goes on depositing at 300 °C in rev-vdW-DF2. Only bare C atoms and chains become graphite, so any other fragments can jam the face, and delay that by over 100 K. RuCl3 (which is assumed to be as volatile as RuI3) leaves as fast as its vapour pressure in the model allows at 400 to 525 °C in rev-vdW-DF2; 350 to 550 °C in r²SCAN+rVV10; 425 to 550 °C in optB88-vdW. That rate is an upper bound, and the pressure can be several powers of ten off, so any etching, onset or end of growth there is unsure.", "rev-vdW-DF2": 573.0, "r²SCAN+rVV10": 573.0, "optB88-vdW": 573.0, "RPBE": 523.0}]}, {"quantity": "the lowest temperature at which one dose of the precursor by itself leaves a C atom a nm² in broken ligands, in K", "methods_and_checks": ["Our own mean-field simulations of thermal ALD on one face of the film, every 25 °C from 50 to 650 °C, with rate constants from plane-wave DFT: rev-vdW-DF2's structures and vibrations, and each functional's single points. Doses are 10 Pa of the precursor for 2 s and 100 Pa of each co-reactant for 10 s. optB88-vdW is close kin to rev-vdW-DF2, and RPBE has no dispersion, which can give a molecule a false barrier to landing. The model has only the film's own surface and buries free carbon only where a quantity says so, so it can miss the decomposition that ends a real window. It assumes that by-products never return, so that an uphill cycle can run, that a dose of Si or B limits itself, and that just one layer of a compound film can react in a cycle, and mixes freely. It also assumes that H and a co-reactant's own species don't crowd the precursor's, though in DFT's layers they do. Many windows rest on that, so a note gives rev-vdW-DF2's value with shared crowding where it differs. Each cycle has its own list of steps, whose choice can change a carbon-bearing precursor's growth hundreds of times, and decide whether there is any. A full layer can jam, since a step's products need their whole size in it, which can give a false lack of growth. Growth can be very sensitive to those sizes: making one residue 7% smaller cut one cycle's a hundredfold, and giving fragments that differ only in H their own sizes, in place of one, moved some onsets by over 200 K, in several functionals alike. Growth counts as the film's where it's near its composition, the precursor doesn't go on depositing with its residues, and no one foreign solid stays favoured, with over one atom a nm² of its foreign elements on the face, through all the doses (in unlimited growth, the precursor's) of the last cycle, or of most of the last ones where they swing. One usually is after some dose, so a real film may be impure. Growth doesn't count as self-limited where a longer dose of the precursor, or of a co-reactant with Al or Zn, was found to raise the deposit steeply, to several layers. All four functionals put every checked deposition from a halide, a carbonyl or RuO4 too far uphill, by about half of its enthalpy's mean size, so a lack of growth, or etching, may be false even where they agree. This model missed our pass mark against published processes (70% of each outcome right, and temperatures within 50 K, better than guessing their median and 75% in order). So did an earlier version, whose cases guided its changes. It ran at its own doses, on flat faces, and is fitted to no case, but wasn't built blind to any. Growth counted, self-limited or not, at any temperature that the paper tried, unless one foreign solid stayed favoured. The figures are rev-vdW-DF2's. Its new cases are too few for a pass. Of 6 processes that grew the metal, it grew it in 3, but all of those are just old cases with one more dose. In 6 that grew an oxide or a nitride, it grew no metal, but nothing else either. For 7 precursors, its temperatures of decomposition were a mean 219 K from the published ones (42% of the absolute temperature; +162 K with its sign), or 120 K (23%; +40 K) if their carbon can become graphite, against 85 K for guessing their median. Many of the published ones are only upper bounds, and one is disputed. On the old cases, which are no test of the changes, it grew the metal in 19 of the 24 that did (RPBE in 4, and rev-vdW-DF2 in 2 if every adsorbate crowds every other), and wrongly in 3 of the 11 that didn't. It was off by 78 K (16%; +58 K) in 18 lowest reported temperatures of growth, against 47 K for guessing, and by 267 K (50%; +255 K) in 8 of decomposition, or 126 K (24%; +37 K) with graphite, against 86 K. Temperatures outside 50 to 650 °C count as those ends, and without graphite 9 of the 15 precursors didn't decompose below 650 °C. Most of the processes that grew the metal burn the ligands of Ru, Rh or Ir, and none confirms the model's growth from a chloride, or of a silicide or an aluminide. The model also missed our pass mark on published processes for Co, Cu, Ni, Pt, W and four nitrides, with no silicide or aluminide among them. They were listed beforehand, but the model was then changed after runs on closely related cycles, and a few weren't calculated. In rev-vdW-DF2 it grew the metal in 13 of 15 that did (7 if every adsorbate crowds every other, and 4 in RPBE), though two of those were only a Cu precursor's own decomposition. The count stayed at 13 until more of nitrogen's steps were added, which made it 14, but that came after these results had been seen, so the gain is no test. It grew the metal in just 2 of 12 more that had been set aside as poorer tests. It grew a conducting nitride in 2 of 10 that did, and only from 450 °C. Of 28 that gave an oxide, another nitride or nothing, it wrongly grew the conductor in 11 (4 with that crowding), and nothing in 14. With O₂ or O₃ as the only co-reactant, all 12 processes of Co, Cu, Ni and W really gave oxides, but it gave the metal in 7. It was off by a mean 122 K (23% of the absolute temperature; +89 K with its sign) in 11 lowest reported temperatures of growth, most of all on the nitrides, against 79 K for guessing their median. In 11 temperatures of decomposition, many only bounds and none on Cu or Ni, it was off by 264 K (51%; +264 K), or 135 K (26%; +84 K) with graphite, against 66 K. Those figures count as 650 °C the 2 that didn't grow below that, and the 7 that didn't decompose (1 with graphite)."], "members": [{"member": "Ru(C6H6)(chd)", "note": "None up to 923 K in RPBE. Perhaps lower in rev-vdW-DF2, r²SCAN+rVV10 and optB88-vdW. Any metal from the precursor by itself grows at this compound face's rates, though it would soon cover the face, so such growth may be false. The precursor's carbon has no sink in the model's main runs, so any that stays shuts the face, and limits the growth by assumption. A lack of deposition by the precursor alone, or a window's upper end, is therefore no sign that it's stable. In the other limit, if its carbon can also become graphite with no barrier, which may be too easy, the precursor alone first goes on depositing at 425 °C in rev-vdW-DF2. Only bare C atoms and chains become graphite, so any other fragments can jam the face, and delay that by over 100 K.", "rev-vdW-DF2": 323.0, "r²SCAN+rVV10": 323.0, "optB88-vdW": 323.0}, {"member": "Ru(CO)5", "note": "None up to 923 K in rev-vdW-DF2, r²SCAN+rVV10, optB88-vdW and RPBE. Any metal from the precursor by itself grows at this compound face's rates, though it would soon cover the face, so such growth may be false. The precursor's carbon has no sink in the model's main runs, so any that stays shuts the face, and limits the growth by assumption. A lack of deposition by the precursor alone, or a window's upper end, is therefore no sign that it's stable. In the other limit, if its carbon can also become graphite with no barrier, which may be too easy, the precursor alone first goes on depositing at 100 °C in rev-vdW-DF2. Only bare C atoms and chains become graphite, so any other fragments can jam the face, and delay that by over 100 K."}, {"member": "Ru(EtCp)2", "note": "None up to 923 K in RPBE. Perhaps lower in rev-vdW-DF2, r²SCAN+rVV10 and optB88-vdW. Any metal from the precursor by itself grows at this compound face's rates, though it would soon cover the face, so such growth may be false. The precursor's carbon has no sink in the model's main runs, so any that stays shuts the face, and limits the growth by assumption. A lack of deposition by the precursor alone, or a window's upper end, is therefore no sign that it's stable. In the other limit, if its carbon can also become graphite with no barrier, which may be too easy, the precursor alone first goes on depositing at 400 °C in rev-vdW-DF2. Only bare C atoms and chains become graphite, so any other fragments can jam the face, and delay that by over 100 K.", "rev-vdW-DF2": 323.0, "r²SCAN+rVV10": 323.0, "optB88-vdW": 323.0}, {"member": "Ru(Me-amd)2(CO)2", "note": "None up to 923 K in RPBE. Perhaps lower in rev-vdW-DF2. With shared crowding, 373 K. Any metal from the precursor by itself grows at this compound face's rates, though it would soon cover the face, so such growth may be false. The precursor's carbon has no sink in the model's main runs, so any that stays shuts the face, and limits the growth by assumption. A lack of deposition by the precursor alone, or a window's upper end, is therefore no sign that it's stable. In the other limit, if its carbon can also become graphite with no barrier, which may be too easy, the precursor alone first goes on depositing at 425 °C in rev-vdW-DF2. Only bare C atoms and chains become graphite, so any other fragments can jam the face, and delay that by over 100 K. Near or below the simulated amounts of N*, DFT's layers rebuild the face or react, so their saturation is unsure, and a real face may go on reacting.", "rev-vdW-DF2": 323.0, "r²SCAN+rVV10": 348.0, "optB88-vdW": 348.0}, {"member": "Ru(acac)2(CO)2", "note": "None up to 923 K in RPBE. Perhaps lower in rev-vdW-DF2, r²SCAN+rVV10 and optB88-vdW. The precursor's carbon has no sink in the model's main runs, so any that stays shuts the face, and limits the growth by assumption. A lack of deposition by the precursor alone, or a window's upper end, is therefore no sign that it's stable. In the other limit, if its carbon can also become graphite with no barrier, which may be too easy, the precursor alone still stops up to 650 °C in rev-vdW-DF2. Other residues, or fragments that don't reach bare C, can still shut the face, so that is no sign of stability either. Near or below the simulated amounts of O*, DFT's layers rebuild the face or react, so their saturation is unsure, and a real face may go on reacting.", "rev-vdW-DF2": 323.0, "r²SCAN+rVV10": 323.0, "optB88-vdW": 323.0}, {"member": "Ru(acac)3", "note": "None up to 923 K in RPBE. Perhaps lower in rev-vdW-DF2, r²SCAN+rVV10 and optB88-vdW. The precursor's carbon has no sink in the model's main runs, so any that stays shuts the face, and limits the growth by assumption. A lack of deposition by the precursor alone, or a window's upper end, is therefore no sign that it's stable. In the other limit, if its carbon can also become graphite with no barrier, which may be too easy, the precursor alone still stops up to 650 °C in rev-vdW-DF2. Other residues, or fragments that don't reach bare C, can still shut the face, so that is no sign of stability either. Near or below the simulated amounts of O*, DFT's layers rebuild the face or react, so their saturation is unsure, and a real face may go on reacting.", "rev-vdW-DF2": 323.0, "r²SCAN+rVV10": 323.0, "optB88-vdW": 323.0}, {"member": "Ru(chd)(CO)3", "note": "None up to 923 K in RPBE. With shared crowding, 373 K. Any metal from the precursor by itself grows at this compound face's rates, though it would soon cover the face, so such growth may be false. The precursor's carbon has no sink in the model's main runs, so any that stays shuts the face, and limits the growth by assumption. A lack of deposition by the precursor alone, or a window's upper end, is therefore no sign that it's stable. In the other limit, if its carbon can also become graphite with no barrier, which may be too easy, the precursor alone first goes on depositing at 400 °C in rev-vdW-DF2. Only bare C atoms and chains become graphite, so any other fragments can jam the face, and delay that by over 100 K.", "rev-vdW-DF2": 348.0, "r²SCAN+rVV10": 373.0, "optB88-vdW": 348.0}, {"member": "Ru(dmbd)(CO)3", "note": "None up to 923 K in RPBE. Any metal from the precursor by itself grows at this compound face's rates, though it would soon cover the face, so such growth may be false. The precursor's carbon has no sink in the model's main runs, so any that stays shuts the face, and limits the growth by assumption. A lack of deposition by the precursor alone, or a window's upper end, is therefore no sign that it's stable. In the other limit, if its carbon can also become graphite with no barrier, which may be too easy, the precursor alone first goes on depositing at 375 °C in rev-vdW-DF2. Only bare C atoms and chains become graphite, so any other fragments can jam the face, and delay that by over 100 K."}, {"member": "Ru(tmm)(CO)3", "note": "None up to 923 K in RPBE. The precursor's carbon has no sink in the model's main runs, so any that stays shuts the face, and limits the growth by assumption. A lack of deposition by the precursor alone, or a window's upper end, is therefore no sign that it's stable. Only bare C atoms and chains become graphite, so any other fragments can jam the face, and delay that by over 100 K."}, {"member": "Ru3(CO)12", "note": "None up to 923 K in rev-vdW-DF2, r²SCAN+rVV10, optB88-vdW and RPBE. Any metal from the precursor by itself grows at this compound face's rates, though it would soon cover the face, so such growth may be false. The precursor's carbon has no sink in the model's main runs, so any that stays shuts the face, and limits the growth by assumption. A lack of deposition by the precursor alone, or a window's upper end, is therefore no sign that it's stable. In the other limit, if its carbon can also become graphite with no barrier, which may be too easy, the precursor alone first goes on depositing at 100 °C in rev-vdW-DF2. Only bare C atoms and chains become graphite, so any other fragments can jam the face, and delay that by over 100 K."}, {"member": "RuCp2", "note": "None up to 923 K in RPBE. Perhaps lower in rev-vdW-DF2, r²SCAN+rVV10 and optB88-vdW. Any metal from the precursor by itself grows at this compound face's rates, though it would soon cover the face, so such growth may be false. The precursor's carbon has no sink in the model's main runs, so any that stays shuts the face, and limits the growth by assumption. A lack of deposition by the precursor alone, or a window's upper end, is therefore no sign that it's stable. In the other limit, if its carbon can also become graphite with no barrier, which may be too easy, the precursor alone first goes on depositing at 350 °C in rev-vdW-DF2. Only bare C atoms and chains become graphite, so any other fragments can jam the face, and delay that by over 100 K.", "rev-vdW-DF2": 323.0, "r²SCAN+rVV10": 323.0, "optB88-vdW": 323.0}, {"member": "[RuCl2(CO)3]2", "note": "None up to 923 K in rev-vdW-DF2, r²SCAN+rVV10, optB88-vdW and RPBE. Any metal from the precursor by itself grows at this compound face's rates, though it would soon cover the face, so such growth may be false. The precursor's carbon has no sink in the model's main runs, so any that stays shuts the face, and limits the growth by assumption. A lack of deposition by the precursor alone, or a window's upper end, is therefore no sign that it's stable. In the other limit, if its carbon can also become graphite with no barrier, which may be too easy, the precursor alone first goes on depositing at 300 °C in rev-vdW-DF2. Only bare C atoms and chains become graphite, so any other fragments can jam the face, and delay that by over 100 K. RuCl3 (which is assumed to be as volatile as RuI3) leaves as fast as its vapour pressure in the model allows at 400 to 525 °C in rev-vdW-DF2; 350 to 550 °C in r²SCAN+rVV10; 425 to 550 °C in optB88-vdW. That rate is an upper bound, and the pressure can be several powers of ten off, so any etching, onset or end of growth there is unsure."}]}, {"quantity": "the lowest temperature at which the precursor by itself goes on depositing if its carbon can also become graphite with no barrier, in K", "methods_and_checks": ["Our own mean-field simulations of thermal ALD on one face of the film, every 25 °C from 50 to 650 °C, with rate constants from plane-wave DFT: rev-vdW-DF2's structures and vibrations, and each functional's single points. Doses are 10 Pa of the precursor for 2 s and 100 Pa of each co-reactant for 10 s. optB88-vdW is close kin to rev-vdW-DF2, and RPBE has no dispersion, which can give a molecule a false barrier to landing. The model has only the film's own surface and buries free carbon only where a quantity says so, so it can miss the decomposition that ends a real window. It assumes that by-products never return, so that an uphill cycle can run, that a dose of Si or B limits itself, and that just one layer of a compound film can react in a cycle, and mixes freely. It also assumes that H and a co-reactant's own species don't crowd the precursor's, though in DFT's layers they do. Many windows rest on that, so a note gives rev-vdW-DF2's value with shared crowding where it differs. Each cycle has its own list of steps, whose choice can change a carbon-bearing precursor's growth hundreds of times, and decide whether there is any. A full layer can jam, since a step's products need their whole size in it, which can give a false lack of growth. Growth can be very sensitive to those sizes: making one residue 7% smaller cut one cycle's a hundredfold, and giving fragments that differ only in H their own sizes, in place of one, moved some onsets by over 200 K, in several functionals alike. Growth counts as the film's where it's near its composition, the precursor doesn't go on depositing with its residues, and no one foreign solid stays favoured, with over one atom a nm² of its foreign elements on the face, through all the doses (in unlimited growth, the precursor's) of the last cycle, or of most of the last ones where they swing. One usually is after some dose, so a real film may be impure. Growth doesn't count as self-limited where a longer dose of the precursor, or of a co-reactant with Al or Zn, was found to raise the deposit steeply, to several layers. All four functionals put every checked deposition from a halide, a carbonyl or RuO4 too far uphill, by about half of its enthalpy's mean size, so a lack of growth, or etching, may be false even where they agree. This model missed our pass mark against published processes (70% of each outcome right, and temperatures within 50 K, better than guessing their median and 75% in order). So did an earlier version, whose cases guided its changes. It ran at its own doses, on flat faces, and is fitted to no case, but wasn't built blind to any. Growth counted, self-limited or not, at any temperature that the paper tried, unless one foreign solid stayed favoured. The figures are rev-vdW-DF2's. Its new cases are too few for a pass. Of 6 processes that grew the metal, it grew it in 3, but all of those are just old cases with one more dose. In 6 that grew an oxide or a nitride, it grew no metal, but nothing else either. For 7 precursors, its temperatures of decomposition were a mean 219 K from the published ones (42% of the absolute temperature; +162 K with its sign), or 120 K (23%; +40 K) if their carbon can become graphite, against 85 K for guessing their median. Many of the published ones are only upper bounds, and one is disputed. On the old cases, which are no test of the changes, it grew the metal in 19 of the 24 that did (RPBE in 4, and rev-vdW-DF2 in 2 if every adsorbate crowds every other), and wrongly in 3 of the 11 that didn't. It was off by 78 K (16%; +58 K) in 18 lowest reported temperatures of growth, against 47 K for guessing, and by 267 K (50%; +255 K) in 8 of decomposition, or 126 K (24%; +37 K) with graphite, against 86 K. Temperatures outside 50 to 650 °C count as those ends, and without graphite 9 of the 15 precursors didn't decompose below 650 °C. Most of the processes that grew the metal burn the ligands of Ru, Rh or Ir, and none confirms the model's growth from a chloride, or of a silicide or an aluminide. The model also missed our pass mark on published processes for Co, Cu, Ni, Pt, W and four nitrides, with no silicide or aluminide among them. They were listed beforehand, but the model was then changed after runs on closely related cycles, and a few weren't calculated. In rev-vdW-DF2 it grew the metal in 13 of 15 that did (7 if every adsorbate crowds every other, and 4 in RPBE), though two of those were only a Cu precursor's own decomposition. The count stayed at 13 until more of nitrogen's steps were added, which made it 14, but that came after these results had been seen, so the gain is no test. It grew the metal in just 2 of 12 more that had been set aside as poorer tests. It grew a conducting nitride in 2 of 10 that did, and only from 450 °C. Of 28 that gave an oxide, another nitride or nothing, it wrongly grew the conductor in 11 (4 with that crowding), and nothing in 14. With O₂ or O₃ as the only co-reactant, all 12 processes of Co, Cu, Ni and W really gave oxides, but it gave the metal in 7. It was off by a mean 122 K (23% of the absolute temperature; +89 K with its sign) in 11 lowest reported temperatures of growth, most of all on the nitrides, against 79 K for guessing their median. In 11 temperatures of decomposition, many only bounds and none on Cu or Ni, it was off by 264 K (51%; +264 K), or 135 K (26%; +84 K) with graphite, against 66 K. Those figures count as 650 °C the 2 that didn't grow below that, and the 7 that didn't decompose (1 with graphite)."], "members": [{"member": "Ru(C6H6)(chd)", "note": "No temperature can be given in RPBE. Any metal from the precursor by itself grows at this compound face's rates, though it would soon cover the face, so such growth may be false. The precursor's carbon has no sink in the model's main runs, so any that stays shuts the face, and limits the growth by assumption. A lack of deposition by the precursor alone, or a window's upper end, is therefore no sign that it's stable. In the other limit, if its carbon can also become graphite with no barrier, which may be too easy, the precursor alone first goes on depositing at 425 °C in rev-vdW-DF2. Only bare C atoms and chains become graphite, so any other fragments can jam the face, and delay that by over 100 K.", "r²SCAN+rVV10": 723.0, "optB88-vdW": 723.0}, {"member": "Ru(CO)5", "note": "Any metal from the precursor by itself grows at this compound face's rates, though it would soon cover the face, so such growth may be false. The precursor's carbon has no sink in the model's main runs, so any that stays shuts the face, and limits the growth by assumption. A lack of deposition by the precursor alone, or a window's upper end, is therefore no sign that it's stable. In the other limit, if its carbon can also become graphite with no barrier, which may be too easy, the precursor alone first goes on depositing at 100 °C in rev-vdW-DF2. Only bare C atoms and chains become graphite, so any other fragments can jam the face, and delay that by over 100 K.", "rev-vdW-DF2": 373.0, "r²SCAN+rVV10": 398.0, "optB88-vdW": 373.0, "RPBE": 348.0}, {"member": "Ru(EtCp)2", "note": "No temperature can be given in RPBE. Any metal from the precursor by itself grows at this compound face's rates, though it would soon cover the face, so such growth may be false. The precursor's carbon has no sink in the model's main runs, so any that stays shuts the face, and limits the growth by assumption. A lack of deposition by the precursor alone, or a window's upper end, is therefore no sign that it's stable. In the other limit, if its carbon can also become graphite with no barrier, which may be too easy, the precursor alone first goes on depositing at 400 °C in rev-vdW-DF2. Only bare C atoms and chains become graphite, so any other fragments can jam the face, and delay that by over 100 K.", "rev-vdW-DF2": 673.0, "optB88-vdW": 648.0}, {"member": "Ru(Me-amd)2(CO)2", "note": "No temperature can be given in RPBE. Any metal from the precursor by itself grows at this compound face's rates, though it would soon cover the face, so such growth may be false. The precursor's carbon has no sink in the model's main runs, so any that stays shuts the face, and limits the growth by assumption. A lack of deposition by the precursor alone, or a window's upper end, is therefore no sign that it's stable. In the other limit, if its carbon can also become graphite with no barrier, which may be too easy, the precursor alone first goes on depositing at 425 °C in rev-vdW-DF2. Only bare C atoms and chains become graphite, so any other fragments can jam the face, and delay that by over 100 K. Near or below the simulated amounts of N*, DFT's layers rebuild the face or react, so their saturation is unsure, and a real face may go on reacting.", "r²SCAN+rVV10": 748.0}, {"member": "Ru(acac)2(CO)2", "note": "No temperature can be given in rev-vdW-DF2, r²SCAN+rVV10, optB88-vdW and RPBE. The precursor's carbon has no sink in the model's main runs, so any that stays shuts the face, and limits the growth by assumption. A lack of deposition by the precursor alone, or a window's upper end, is therefore no sign that it's stable. In the other limit, if its carbon can also become graphite with no barrier, which may be too easy, the precursor alone still stops up to 650 °C in rev-vdW-DF2. Other residues, or fragments that don't reach bare C, can still shut the face, so that is no sign of stability either. Near or below the simulated amounts of O*, DFT's layers rebuild the face or react, so their saturation is unsure, and a real face may go on reacting."}, {"member": "Ru(acac)3", "note": "No temperature can be given in rev-vdW-DF2, r²SCAN+rVV10, optB88-vdW and RPBE. The precursor's carbon has no sink in the model's main runs, so any that stays shuts the face, and limits the growth by assumption. A lack of deposition by the precursor alone, or a window's upper end, is therefore no sign that it's stable. In the other limit, if its carbon can also become graphite with no barrier, which may be too easy, the precursor alone still stops up to 650 °C in rev-vdW-DF2. Other residues, or fragments that don't reach bare C, can still shut the face, so that is no sign of stability either. Near or below the simulated amounts of O*, DFT's layers rebuild the face or react, so their saturation is unsure, and a real face may go on reacting."}, {"member": "Ru(chd)(CO)3", "note": "No temperature can be given in RPBE. Any metal from the precursor by itself grows at this compound face's rates, though it would soon cover the face, so such growth may be false. The precursor's carbon has no sink in the model's main runs, so any that stays shuts the face, and limits the growth by assumption. A lack of deposition by the precursor alone, or a window's upper end, is therefore no sign that it's stable. In the other limit, if its carbon can also become graphite with no barrier, which may be too easy, the precursor alone first goes on depositing at 400 °C in rev-vdW-DF2. Only bare C atoms and chains become graphite, so any other fragments can jam the face, and delay that by over 100 K.", "rev-vdW-DF2": 673.0, "optB88-vdW": 623.0}, {"member": "Ru(dmbd)(CO)3", "note": "No temperature can be given in RPBE. Any metal from the precursor by itself grows at this compound face's rates, though it would soon cover the face, so such growth may be false. The precursor's carbon has no sink in the model's main runs, so any that stays shuts the face, and limits the growth by assumption. A lack of deposition by the precursor alone, or a window's upper end, is therefore no sign that it's stable. In the other limit, if its carbon can also become graphite with no barrier, which may be too easy, the precursor alone first goes on depositing at 375 °C in rev-vdW-DF2. Only bare C atoms and chains become graphite, so any other fragments can jam the face, and delay that by over 100 K.", "rev-vdW-DF2": 648.0, "r²SCAN+rVV10": 648.0, "optB88-vdW": 648.0}, {"member": "Ru(tmm)(CO)3", "note": "No temperature can be given in RPBE. The precursor's carbon has no sink in the model's main runs, so any that stays shuts the face, and limits the growth by assumption. A lack of deposition by the precursor alone, or a window's upper end, is therefore no sign that it's stable. Only bare C atoms and chains become graphite, so any other fragments can jam the face, and delay that by over 100 K."}, {"member": "Ru3(CO)12", "note": "Any metal from the precursor by itself grows at this compound face's rates, though it would soon cover the face, so such growth may be false. The precursor's carbon has no sink in the model's main runs, so any that stays shuts the face, and limits the growth by assumption. A lack of deposition by the precursor alone, or a window's upper end, is therefore no sign that it's stable. In the other limit, if its carbon can also become graphite with no barrier, which may be too easy, the precursor alone first goes on depositing at 100 °C in rev-vdW-DF2. Only bare C atoms and chains become graphite, so any other fragments can jam the face, and delay that by over 100 K.", "rev-vdW-DF2": 373.0, "r²SCAN+rVV10": 398.0, "optB88-vdW": 373.0, "RPBE": 348.0}, {"member": "RuCp2", "note": "No temperature can be given in RPBE. Any metal from the precursor by itself grows at this compound face's rates, though it would soon cover the face, so such growth may be false. The precursor's carbon has no sink in the model's main runs, so any that stays shuts the face, and limits the growth by assumption. A lack of deposition by the precursor alone, or a window's upper end, is therefore no sign that it's stable. In the other limit, if its carbon can also become graphite with no barrier, which may be too easy, the precursor alone first goes on depositing at 350 °C in rev-vdW-DF2. Only bare C atoms and chains become graphite, so any other fragments can jam the face, and delay that by over 100 K.", "rev-vdW-DF2": 623.0, "r²SCAN+rVV10": 648.0, "optB88-vdW": 623.0}, {"member": "[RuCl2(CO)3]2", "note": "Any metal from the precursor by itself grows at this compound face's rates, though it would soon cover the face, so such growth may be false. The precursor's carbon has no sink in the model's main runs, so any that stays shuts the face, and limits the growth by assumption. A lack of deposition by the precursor alone, or a window's upper end, is therefore no sign that it's stable. In the other limit, if its carbon can also become graphite with no barrier, which may be too easy, the precursor alone first goes on depositing at 300 °C in rev-vdW-DF2. Only bare C atoms and chains become graphite, so any other fragments can jam the face, and delay that by over 100 K. RuCl3 (which is assumed to be as volatile as RuI3) leaves as fast as its vapour pressure in the model allows at 400 to 525 °C in rev-vdW-DF2; 350 to 550 °C in r²SCAN+rVV10; 425 to 550 °C in optB88-vdW. That rate is an upper bound, and the pressure can be several powers of ten off, so any etching, onset or end of growth there is unsure.", "rev-vdW-DF2": 573.0, "r²SCAN+rVV10": 573.0, "optB88-vdW": 573.0, "RPBE": 523.0}]}, {"quantity": "the width of the film's window of self-limited growth up to 400 °C, in K (25 for each temperature in it)"}]}